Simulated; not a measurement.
{"property": "how strain changes a point defect's energies", "host": "3C-SiC", "formula": "SiC", "defect": "C on a site of Si", "symbol": "C_Si", "method": "Plane-wave PAW DFT, in a supercell of 256 sites with one k-point away from Γ, Gaussian smearing of 0.01 eV and no symmetry, at 0 K and without vibrations, dispersion or spin–orbit coupling. Each charge starts from its own lowest site, structure and spin, which a search of many sites, rebonded shapes and random moves had found in r²SCAN and HSE06, without strain and with an older build. HSE06 relaxed the atoms to 0.005 eV/Å without strain, and to 0.01 at each strain of the series. DD-r²SCAN and r²SCAN each moved the atoms again, without strain. Each method has its own lattice and elastic constants, and its cutoff's middle is 390 eV in HSE06, 450 eV in DD-r²SCAN and 450 eV in r²SCAN. DD-r²SCAN is a dielectric-dependent global hybrid on r²SCAN, whose 15.3% of exact exchange is the inverse of r²SCAN's optical permittivity. G₀W₀ gives only the slope of the host's gap, on r²SCAN's orbitals and lattice and among 6×6×6 k-points. Each relaxed cell was searched for lower electronic states. A strained one starts from the unstrained structure and magnetic order, so another form may come lower under strain. Dipoles come from the stress less the perfect supercell's, averaged over the defect's own symmetry.", "known_error": "Against measurements, and as a share of their mean size, HSE06 missed the volumes of 12 dopants in Si, Ge, GaAs and diamond by 20% on average, the pressure shifts of 16 levels in Si, Ge, GaAs and InP by 19%, and the traceless dipoles of 6 defects in Si and diamond by 26%, with every clear sign right. Most of those levels' shifts are largely the band's own. No other host was checked, and so no oxide or nitride.", "definitions": "Strain and stress are positive in tension. The conventional cell's a lies along x and its b in the plane of x and y, and tensors are listed as xx, yy, zz, yz, xz and xy. The elastic dipole is minus the formation energy's slope in the strain, with the atoms' chemical potentials fixed. The relaxation volume is that energy's slope in the pressure, where 1 Å³ is 6.24 meV/GPa. It's the crystal's change of volume at a fixed number of sites. An atom's listed neighbours are only its nearest, and may leave out bonds that are over about a tenth longer. Under biaxial strain the crystal is a film on the named plane with a free face, and under uniaxial stress a bar along the named direction with free sides, both by linear elasticity.", "notes": [], "host_crystal": {"space_group": "F-43m", "a_b_c_Å": {"HSE06": [4.349, 4.349, 4.349], "DD-r²SCAN": [4.344, 4.344, 4.344], "r²SCAN": [4.357, 4.357, 4.357]}, "volume_per_atom_Å3": {"HSE06": 10.28, "DD-r²SCAN": 10.25, "r²SCAN": 10.34}, "bulk_modulus_GPa": {"HSE06": 232, "DD-r²SCAN": 235, "r²SCAN": 226}, "elastic_constants_in_HSE06_GPa": {"C11": 416, "C12": 140, "C44": 259}, "band_gap_eV": {"HSE06": 2.22, "DD-r²SCAN": 2.6, "r²SCAN": 1.72}, "gap_under_pressure_meV_per_GPa": {"HSE06": -2.6, "DD-r²SCAN": -1.9, "r²SCAN": -2.8, "G₀W₀": -0.7}}, "states": [{"charge": 0, "net_spin_μB": 0, "structure_in_HSE06": {"point_group_within_0.04_Å": "-43m", "in_words": "One C has 4 C at 1.66 to 1.67 Å, and lies on a site of Si, which in the perfect crystal has 4 neighbours at a mean 1.88 Å.", "nearest_atoms_Å": ["C 0.00 0.00 0.00", "C 0.96 0.96 0.96", "C 0.96 -0.96 -0.96", "C -0.96 0.96 -0.96", "C -0.96 -0.96 0.96"]}, "Bader_charges_and_volumes_in_HSE06": "C +0.09 e and 7.0 Å³; the perfect host's C -2.86 e and 16.3 Å³; the perfect host's Si +2.86 e and 4.3 Å³", "elastic_dipole_eV": {"HSE06": [-14.5, -14.5, -14.5, 0.0, 0.0, 0.0], "DD-r²SCAN": [-14.2, -14.2, -14.2, 0.0, 0.0, 0.0], "r²SCAN": [-13.7, -13.7, -13.7, 0.0, 0.0, 0.0]}, "relaxation_volume_Å3": {"HSE06": -10.0, "DD-r²SCAN": -9.7, "r²SCAN": -9.7}, "slopes_of_the_formation_energy": {"meV_per_%_of_biaxial_strain": {"(0 0 1)": {"HSE06": 193, "DD-r²SCAN": 192, "r²SCAN": 185}}, "meV_per_%_of_strain_under_uniaxial_stress": {"[1 1 0]": {"HSE06": 102, "DD-r²SCAN": 102, "r²SCAN": 98}}}}], "agreement_of_the_methods": "Each of the defect's volumes and slopes has 3 methods. Of the 3 that aren't close to zero, they agree on every sign, and their range is a median 3% of the largest size.", "series_in_HSE06": {"hydrostatic_pressure": {"volume_change_%": [-1.5, 0.0, 1.5], "pressure_GPa": [3.59, 0.0, -3.38], "band_gap_eV": [2.214, 2.224, 2.232], "charge_0": {"change_in_formation_energy_meV": [-222, 0, 214], "mean_distance_from_C_to_its_4_nearest_C_Å": [1.655, 1.664, 1.674]}}, "biaxial_strain_on_(0 0 1)": {"strain_%": [-2.0, -1.0, 0.0, 1.0, 2.0], "stress_GPa": [-9.89, -4.78, 0.0, 4.47, 8.65], "volume_change_per_unit_strain": 1.33, "band_gap_eV": [2.02, 2.123, 2.224, 2.052, 1.89], "charge_0": {"change_in_formation_energy_meV": [-393, -195, 0, 191, 378], "mean_distance_from_C_to_its_4_nearest_C_Å": [1.647, 1.656, 1.664, 1.673, 1.682]}}, "uniaxial_stress_along_[1 1 0]": {"strain_%": [-1.0, 0.0, 1.0], "stress_GPa": [-5.02, 0.0, 4.76], "volume_change_per_unit_strain": 0.7, "band_gap_eV": [2.122, 2.224, 2.128], "charge_0": {"change_in_formation_energy_meV": [-104, 0, 100], "mean_distance_from_C_to_its_4_nearest_C_Å": [1.66, 1.664, 1.669]}}}, "run_times": ["HSE06 relaxation and search for lower states of the perfect supercell, in the DFT code (256 atoms): 32 s on one H200.", "HSE06 relaxation and search for lower states, in the DFT code (256 atoms): 30 s on one H100.", "HSE06 relaxations and searches for lower states under strain of the perfect supercell, in the DFT code, 2 runs (256 atoms): 46 to 71 s each on one H200.", "HSE06 relaxations and searches for lower states under strain of the perfect supercell, in the DFT code (256 atoms): 48 s on one H100.", "HSE06 relaxations and searches for lower states under strain, in the DFT code (256 atoms): 166 s on one H100.", "DD-r²SCAN relaxation and search for lower states of the perfect supercell, in the DFT code (256 atoms): 35 s on one H200.", "DD-r²SCAN relaxation and search for lower states, in the DFT code (256 atoms): 38 s on one H200.", "r²SCAN relaxation and search for lower states of the perfect supercell, in the DFT code (256 atoms): 128 s on 8 vCPUs (AMD EPYC).", "r²SCAN relaxation and search for lower states, in the DFT code (256 atoms): 151 s on 8 vCPUs (AMD EPYC)."]}